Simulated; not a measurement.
{"formula": "Fr2CuH3", "space_group": "C2/c", "property": "orbital make-up of the electronic states", "method": {"name": "r²SCAN, with Löwdin's projections of the states", "program": "our DFT code", "known_error": "In our tests on 61 crystals, our DFT code and VASP agreed within 0.05 eV on a centre and 1 point on a share nine times in ten, but another choice of orbitals often changes a share by 10 to 60% of itself, and typically moves a centre by 0.1 eV, or by 0.3 for an early metal's d and 0.7 for a metal's p."}, "notes": ["Our DFT code projects the states on free atoms' orbitals, made orthogonal by Löwdin's method, and our own script averages over energy, so counts and shares are approximate.", "A shell's centre is the mean energy of the middle 80% of its filled states, over all its element's atoms, and its marks are the means around their 10% and 90% points. Its count includes its share of the bonds, so a formally empty shell has one too.", "Energies are from the valence-band top, and states are counted down to −12 eV. A shell may have gaps between its marks, so its centre is a mean and needn't be a level. Weight in a distant band can pull a mark far out, and the centre too.", "The shares of the highest filled and the lowest empty state are means over any states that are degenerate with them. Those within 0.3 eV can differ, since a flatter band nearby can outweigh that state.", "The values leave out spin–orbit coupling.", "The remaining notes are on the crystal's structure and ground state.", "Nearly all the compounds of Fr from which the hull is built are copies of like elements' compounds, so a missing competing phase is likelier than usual.", "The gap in r²SCAN is typically 20 to 30% too narrow, by our tests."], "caution": "Some of these results are doubtful; see the notes after them.", "values": {"filled_shells": {"Cu 3d": {"electrons_per_atom": 9.8, "centre_eV": -1.33, "lower_mark_eV": -2.9, "upper_mark_eV": -0.3}, "H 1s": {"electrons_per_atom": 1.5, "centre_eV": -2.5, "lower_mark_eV": -4.5, "upper_mark_eV": -0.2}}, "shares_within_0.3_eV_of_the_valence_band_top_percent": {"Cu 3d": 52, "H 1s": 38, "the rest": 10}, "shares_within_0.3_eV_of_the_conduction_band_bottom_percent": {"H 1s": 4, "Cu 3d": 1, "the rest": 95}, "shares_of_the_highest_filled_state_percent": {"Cu 3d": 49, "H 1s": 43, "the rest": 7}, "shares_of_the_lowest_empty_state_percent": {"H 1s": 4, "Cu 3d": 1, "the rest": 95}}, "structure": {"cell": {"a": 10.769, "b": 7.522, "c": 8.895, "beta": 121.28}, "sites": [["Fr", "8f", 0.1585, 0.1958, 0.1757], ["Cu", "4e", 0, 0.5901, 0.25], ["H", "4e", 0, 0.8052, 0.25], ["H", "8f", 0.1247, 0.4822, 0.4163]], "relaxed_in": "r²SCAN", "starting_structure": "a guess, made by putting other elements into another crystal's structure, with its cell estimated from like compounds, by learned potentials and a fit to DFT's volumes"}, "ground_state": {"method": "r²SCAN", "program": "our DFT code", "energy_above_hull_meV_per_atom": 0, "magnetic_order": "none"}, "notes_on_the_results": {"notes": ["The rest of the states lies in shells that aren't named, such as most elements' outer s, or in no orbital, as between the atoms. At the conduction-band bottom it is so large that the named shells are a poor description. Most metals' empty p shells aren't projected on, so their neighbours' counts and shares take in part of that weight."]}, "run_times": {"this_property": ["Our DFT code, r²SCAN single point with density of states (12 atoms, 5×5×5 k-mesh, 10×10×10 k-mesh for the density of states): 72 s on 16 vCPUs (Intel Xeon)."]}}